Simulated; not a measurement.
{"subject": "a clean grain boundary", "material": "TaC (rock salt)", "boundary": "Σ43 (335)[1-10] symmetric tilt boundary", "method": "Plane-wave PAW DFT in our DFT code, at 0 K, without vibrations or spin–orbit coupling. The cell is a periodic bicrystal of 72 atoms, with two equivalent boundaries about 12 Å apart. r²SCAN relaxed its atoms (to 0.01 eV/Å, from a shaken start in place of the program's test for saddles) and its third vector, with the other two held at r²SCAN's bulk lattice. The boundary's energy is the bicrystal's excess over the perfect crystal, on the same k-points in the plane. The work of separation is the energy to part one boundary into two faces in 2 times its repeat, so it has no plastic work and no larger reconstruction. The faces are as the cut leaves them, and may keep part of the boundary. They may also be rough, or rebuild within that repeat as they relax. r²SCAN relaxed the faces on a coarser mesh, and their energy is on one as fine as the bicrystal's. Wherever its k-points in the plane aren't the bicrystal's, the work counts from a further single point of the bicrystal on them. The values in PBEsol and RPBE are single points on r²SCAN's structures, scaled evenly to each method's own bulk volume. The bicrystal's mesh has 112 k-points, a Gaussian smearing of 0.15 eV is extrapolated to none, and the smooth cutoff's middle is 450 eV in r²SCAN, 450 eV in PBEsol and 450 eV in RPBE. The search for lower electronic states was on for these energies.", "search": "Potentials only proposed the structures. 1,247 trials, many with annealing, varied the grains' slide and the boundary's number of atoms, in repeats of up to 2 coincidence cells, at the crystal's own composition. Most ran on the learned potential NEP89, and the learned potential PET-MAD ranked the best. The first two searches, which were independent, ended on the same energy. r²SCAN relaxed 5 candidates, and this is the lowest that ended soundly, or the simplest within 0.003 J/m² plus 0.7% of it. The cut is the weaker in r²SCAN of the two weakest that the potential found in 730 trials, in the boundary's own repeat and a larger one. It tried flat and wavy cuts, and others from annealing which side each atom goes to, on a fitted count of broken bonds.", "lab_check": "Our energies of conducting compounds' boundaries have no lab check, as we found no usable measurement.", "our_tests": "These are of samples from all our crystals. Of 62 boundaries searched again, about three times as long and from other seeds, 4 fell by 3 to 5% in energy and no other by over 1%. In 30, grains 1.7 times as thick changed the energy by 1.3% on average (at most 6.5%), and the excess volume by 0.03 Å (10% of its mean). Relaxing 13 again, with no symmetry and the program's own tolerances and test for saddles, left 12 within 0.5%, while one grain of the other transformed. On six, VASP's r²SCAN was within 3% of our DFT code's in the work of separation, and in the energy within 4%, or 0.003 J/m² for a twin of 0.02.", "doubts": ["Its work of separation is an upper bound, as a larger repeat or a further search may find a weaker cut."], "geometry": {"relation": "The upper grain is the lower one turned by 180° about the boundary's normal.", "disorientation_deg": 60.8, "lower_grain's_directions": {"x": "[1-10]", "y": "[55-6]"}, "r²SCAN_lattice_constants_A": [4.462, 4.462, 4.462], "in_series": ["symmetric tilt about [1-10], at 80.6° (the tilt angle, which is 0° on (001))"]}, "boundary_energy_J_m2": {"r²SCAN": 2.182, "PBEsol": 2.206, "RPBE": 2.014}, "work_of_separation_J_m2": {"r²SCAN": 4.22, "PBEsol": 4.78, "RPBE": 3.5}, "agreement": "The methods agree on the sign of the boundary's energy, and span 9% of r²SCAN's value. The methods agree on the sign of the work of separation, and span 30% of r²SCAN's value.", "r²SCAN_plain_faces": {"about": "r²SCAN relaxed the perfect crystal's slab, 14 Å thick or more and in its smallest repeat, at the flat cut on this plane that the potential found weakest. Where the grains' planes differ, it's the mean of their two slabs. They weren't rebuilt, and here lie well above the faces that the boundary's own cut leaves. The work to those faces is the work of that cleaving less the boundary's energy.", "work_of_cleaving_the_perfect_crystal_J_m2": 7.21, "work_of_separation_to_those_faces_J_m2": 5.03}, "r²SCAN_form": {"about": "A bond joins unlike atoms within 2.79 Å, so any between like atoms go uncounted. An atom is disturbed if its nearest shells, of twelve or more atoms, lie, as a root mean square, over a tenth of the shortest bond from their places in either grain. A hole's radius is the distance from its middle to the nearest nucleus. Counts are for one boundary.", "excess_volume_A3_per_A2": 0.21, "repeat_in_coincidence_cells": 1, "repeat's_area_A2": 32.6, "the_boundary's_plane_is": "a mirror", "disturbed_atoms_per_nm2": 39.8, "net_bonds_missing_per_nm2": 6.1, "bonds_cut_in_separation_per_nm2": 29.1, "shortest_distances_A": {"bicrystal": {"C–C": 1.54, "C–Ta": 2.09, "Ta–Ta": 2.69}, "bulk": {"C–C": 3.16, "C–Ta": 2.23, "Ta–Ta": 3.16}}, "roomiest_hole's_radius_A": {"bicrystal": 2.0, "bulk": 1.93}}, "r²SCAN_sites": {"about": "The 11 most disturbed of the boundary's unlike sites, and then the bulk's.", "columns": ["element", "height_over_the_boundary_A", "in_each_repeat", "bonds", "shortest_bond_A", "mean_bond_A", "voronoi_volume_A3", "bader_charge_e"], "rows": [["C", 0.0, 1, 6, 2.33, 2.34, 13.0, -1.78], ["Ta", 0.0, 1, 6, 2.11, 2.16, 11.2, 1.72], ["Ta", 0.0, 1, 6, 2.36, 2.42, 14.3, 1.57], ["Ta", 1.34, 2, 5, 2.09, 2.21, 12.2, 1.68], ["C", 0.77, 2, 5, 2.19, 2.24, 10.1, -1.43], ["C", 1.42, 2, 6, 2.11, 2.26, 11.4, -1.91], ["C", 2.07, 2, 6, 2.15, 2.27, 11.5, -1.95], ["Ta", 1.84, 2, 6, 2.2, 2.25, 11.3, 1.96], ["Ta", 3.08, 2, 6, 2.12, 2.22, 11.0, 2.04], ["Ta", 2.52, 2, 6, 2.17, 2.27, 11.5, 1.93], ["Ta", 3.93, 2, 6, 2.19, 2.25, 11.3, 1.94], ["Ta", "bulk", null, 6, 2.23, 2.23, 11.1, 2.01], ["C", "bulk", null, 6, 2.23, 2.23, 11.1, -2.01]]}, "r²SCAN_other_forms": [{"repeat_in_coincidence_cells": 1, "boundary_energy_J_m2": 2.342, "excess_volume_A3_per_A2": 0.18}, {"repeat_in_coincidence_cells": 1, "boundary_energy_J_m2": 2.498, "excess_volume_A3_per_A2": 0.2}], "r²SCAN_structure": {"about": "The relaxed bicrystal, in Cartesian Å. One boundary lies at z = 12.46, and the other at about 0.", "cell": [[3.155, 0.0, 0.0], [-1.578, 10.344, 0.0], [0.0, 0.0, 24.922]], "atoms": ["C 1.58 3.27 0.00", "Ta 0.00 9.62 0.00", "Ta 1.58 7.03 0.00", "C 0.00 0.59 0.77", "Ta 0.00 4.32 1.34", "C 0.00 8.06 1.42", "Ta 1.58 1.76 1.84", "C 1.58 5.59 2.07", "Ta 1.58 9.35 2.52", "C 0.00 2.90 2.88", "Ta 0.00 6.75 3.08", "C 1.58 0.23 3.49", "Ta 1.58 4.07 3.93", "C 1.58 7.94 4.17", "Ta 0.00 1.45 4.48", "C 0.00 5.30 4.88", "Ta 0.00 9.14 5.20", "C 1.58 2.63 5.57", "Ta 1.58 6.50 5.83", "C 0.00 0.00 6.23", "Ta 0.00 3.84 6.63", "C 0.00 7.72 6.89", "Ta 1.58 1.20 7.26", "C 1.58 5.05 7.58", "Ta 1.58 8.89 7.98", "C 0.00 2.40 8.29", "Ta 0.00 6.27 8.53", "C 0.00 10.12 8.98", "Ta 1.58 3.60 9.38", "C 1.58 7.44 9.59", "Ta 0.00 0.99 9.94", "C 0.00 4.76 10.39", "Ta 0.00 8.59 10.62", "C 1.58 2.28 11.04", "Ta 1.58 6.02 11.12", "C 1.58 9.76 11.69", "C 0.00 7.08 12.46", "Ta 1.58 0.72 12.46", "Ta 0.00 3.32 12.46", "C 1.58 9.76 13.23", "Ta 1.58 6.02 13.80", "C 1.58 2.28 13.88", "Ta 0.00 8.59 14.30", "C 0.00 4.76 14.53", "Ta 0.00 0.99 14.98", "C 1.58 7.44 15.34", "Ta 1.58 3.60 15.54", "C 0.00 10.12 15.95", "Ta 0.00 6.27 16.39", "C 0.00 2.40 16.63", "Ta 1.58 8.89 16.94", "C 1.58 5.05 17.34", "Ta 1.58 1.20 17.66", "C 0.00 7.72 18.03", "Ta 0.00 3.84 18.30", "C 0.00 0.00 18.69", "Ta 1.58 6.50 19.09", "C 1.58 2.63 19.35", "Ta 0.00 9.14 19.72", "C 0.00 5.30 20.04", "Ta 0.00 1.45 20.44", "C 1.58 7.94 20.75", "Ta 1.58 4.07 20.99", "C 1.58 0.23 21.44", "Ta 0.00 6.75 21.84", "C 0.00 2.90 22.05", "Ta 1.58 9.35 22.40", "C 1.58 5.59 22.85", "Ta 1.58 1.76 23.08", "C 0.00 8.06 23.50", "Ta 0.00 4.32 23.58", "C 0.00 0.59 24.15"]}, "notes_on_the_results": {"doubts": ["In r²SCAN, PBEsol and RPBE the cleaved cell is spin-polarised."]}, "run_times": ["search for the boundary's low forms, on the learned potential NEP89 (in LAMMPS) and the learned potential PET-MAD, 2 runs: 530 to 792 s each on 16 vCPUs (Intel Xeon).", "r²SCAN relaxation of the bulk, in our DFT code (2 atoms): 16 s on 16 vCPUs (AMD EPYC).", "r²SCAN relaxation of one form of the boundary, with single points of it and of the perfect crystal, in our DFT code, 4 runs (72 to 80 atoms): 314 to 1,035 s each on 16 vCPUs (AMD EPYC, Intel Xeon).", "r²SCAN relaxation of one form of the boundary, with single points of it and of the perfect crystal, in our DFT code (136 atoms): 711 s on 32 vCPUs (Intel Xeon).", "r²SCAN single points of the bicrystal and the perfect crystal, in our DFT code, 3 runs (72 to 80 atoms): 58 to 77 s each on one H100.", "search for the weakest cut, on the learned potential PET-MAD, 2 runs (72 to 144 atoms): 34 to 91 s each on 16 vCPUs (AMD EPYC, Intel Xeon).", "r²SCAN relaxation and single point of the cleaved cell, in our DFT code, 5 runs (42 to 144 atoms): 37 to 409 s each on one H100.", "search for the weakest cut, by annealing on broken bonds and then on the learned potential PET-MAD, 2 runs (72 to 144 atoms): 71 to 441 s each on 16 vCPUs (AMD EPYC, Intel Xeon).", "r²SCAN single point of the bicrystal, on the k-points of its wider cleaved cell, in our DFT code (72 atoms): 64 s on one H100.", "PBEsol relaxation of the bulk, in our DFT code (2 atoms): 16 s on 16 vCPUs (AMD EPYC).", "PBEsol single points of the bicrystal and the perfect crystal, in our DFT code (72 atoms): 35 s on one H100.", "PBEsol single point of the cleaved cell, in our DFT code (144 atoms): 74 s on one H100.", "PBEsol single point of the bicrystal, on the k-points of its wider cleaved cell, in our DFT code (72 atoms): 59 s on one H100.", "RPBE relaxation of the bulk, in our DFT code (2 atoms): 18 s on 16 vCPUs (AMD EPYC).", "RPBE single points of the bicrystal and the perfect crystal, in our DFT code (72 atoms): 58 s on one H100.", "RPBE single point of the cleaved cell, in our DFT code (144 atoms): 66 s on one H100.", "RPBE single point of the bicrystal, on the k-points of its wider cleaved cell, in our DFT code (72 atoms): 25 s on one H100.", "search for the perfect crystal's weakest flat cut, on the learned potential PET-MAD (42 atoms): 25 s on 8 vCPUs (Intel Xeon)."]}